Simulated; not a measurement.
{"title": "C dissolved in HfB₂, between its sites and at its vacancies", "series": ["C in conducting borides, oxides and phosphides, at vacancies", "C in conducting borides, oxides and phosphides, between the sites", "Light impurities in HfB₂, at B vacancies", "Light impurities in HfB₂, at Hf vacancies", "Light impurities in HfB₂, between the sites"], "method": "Plane-wave PAW DFT in VASP 6.6.1, in a neutral periodic cell of the ideal crystal, of fixed size, with no spin–orbit coupling. The supercells have no spin, though PBEsol tested the guest's main structures for a moment. The learned potentials PET-OMat-S 1.0 and PET-MAD-S 1.6 proposed structures and shaped the optimiser's steps, and give none of the values. r²SCAN relaxed them with quicker settings: a coarse 2×2×2 k-mesh, a smearing of 0.2 eV, a cutoff of 400 eV, and softer PAW datasets, some with fewer semicore shells. Those also gave the guest's force constants, by central differences with the host held still. Its final energies are single points at 500 eV, with the recommended or harder datasets, on a 5×5×4 mesh in the coarse mesh's density (Harris's energy), extrapolated from a smearing of 0.1 eV to none. For those each structure was given any symmetry that it had within 0.1 Å, and stretched to those datasets' lattice, which was relaxed at 800 eV. r²SCAN+rVV10, PBEsol and RPBE gave single points at those structures on the coarse mesh, stretched to each one's own lattice (for r²SCAN+rVV10 only to first order, by the pressure), and take r²SCAN's correction for the mesh and its force constants. Each relaxed its own gases and elements.", "search": "Each potential relaxed the guest from starts all over the crystal and within 2.8 Å of each vacancy, and shook the lowest forms. Forms with a neighbour of another element in the vacancy, and the guest at that neighbour's site, were also sought. r²SCAN screened the unlike low ones by single points, and relaxed the likeliest. A lower form can be missed, and the guest meets no other defect or guest. Twenty random cases were searched again, harder and from another seed but with the same potentials. They gave no lower interstitial, and one trap that was 0.04 eV lower. ", "definitions": "A solution energy is that of putting one guest atom in the crystal, in the lowest form found, and is positive where that costs energy. It's static unless it has the zero-point energies, of the guest and the gas alone. At a vacancy the guest may take the empty site or lie beside it, and the removed atom joins its own pure element (α-rhombohedral B; hexagonal close-packed Hf), so those energies are lower in a crystal that is poor in that element, and the sites are not for one equilibrium. A binding energy is that gained when an interstitial guest meets a vacancy that is already there. A solubility is the guests per host atom in equilibrium with 1 bar of each named gas, for an ideal gas and guests that don't meet. Above about −2 it only says how far the guest's activity must fall for the solution to be dilute, and any compound that the guest forms with the host would cap it. Values at a temperature count the guest's own harmonic vibrations and its equivalent places, but not the host's vibrations, expansion, melting or changes of phase, which can be worth a decade or two. A relaxation volume is the defect's swelling of the crystal at a fixed shape: the rise in the cell's pressure times its volume, over the bulk modulus for an even scaling of the perfect crystal. A free crystal's can differ much where the crystal is anisotropic or its atoms shift under pressure, and a small one even in sign. The strain energy is roughly what the even swelling would release, and hasn't been taken off.", "known_errors": "We found no sound measurement for this sort of guest and host, so these values are unchecked. In tests, a still finer mesh moved solution and binding energies by up to 0.07 eV (6%) in eight cases, harder datasets at 600 eV by up to 0.04 eV (1%) in six, and a self-consistent density moved five solution energies by up to 0.03 eV (1%). Seventeen metals' vacancies were within 3% of a second program's. The fine mesh's own correction can be 0.6 eV (20 to 60%), so the other methods, which borrow it, aren't wholly independent. The cell's size wasn't tested. Relaxation volumes come from the coarse mesh, and were up to 12% off for five interstitials, and probably about 20% for copper's vacancy, though one doubtful test gave 50%.", "host": {"name": "HfB₂", "structure": "AlB₂ type", "space_group": "P6/mmm (191)", "r²SCAN lattice constants, Å": [3.136, 3.136, 3.481], "r²SCAN bulk modulus, under a uniform stretch with no relaxation, GPa": 262, "supercell": "192 sites, about 13 Å or more from their images", "formation energy, eV per atom": {"r²SCAN": -1.09, "r²SCAN+rVV10": -1.11, "PBEsol": -1.08, "RPBE": -0.98}, "r²SCAN mean Bader charges, e": {"Hf": 1.64, "B": -0.82}}, "forms": {"as an interstitial": {"solution energy, eV": {"from diamond": {"static": {"r²SCAN": 5.28, "r²SCAN+rVV10": 5.35, "PBEsol": 5.3, "RPBE": 5.02}}, "from CH₄, leaving H₂": {"static": {"r²SCAN": 6.63, "r²SCAN+rVV10": 6.57, "PBEsol": 6.59, "RPBE": 6.46}, "with zero-point energies": {"r²SCAN": 6.12, "r²SCAN+rVV10": 6.06, "PBEsol": 6.09, "RPBE": 5.97}}}, "agreement": "r²SCAN, r²SCAN+rVV10, PBEsol and RPBE put the static solution energy from diamond from 5.02 to 5.35 eV, a spread of 6% of r²SCAN's value.", "log₁₀ of the solubility in this form": {"under CH₄ and H₂": {"100 °C": {"r²SCAN": -79.6, "r²SCAN+rVV10": -78.8, "PBEsol": -79.2, "RPBE": -77.6}, "400 °C": {"r²SCAN": -41.8, "r²SCAN+rVV10": -41.4, "PBEsol": -41.6, "RPBE": -40.7}, "800 °C": {"r²SCAN": -24.1, "r²SCAN+rVV10": -23.8, "PBEsol": -24.0, "RPBE": -23.4}}}, "r²SCAN's lowest form": {"form": "The guest lies 0.9 Å from the nearest site, which is one of B.", "guest's nearest atoms' distances, Å": {"B": [1.39, 1.39]}, "guest's Bader charge, e": -2.52, "guest's Bader volume, Å³": 10.5, "quanta of the guest's vibrations, meV": [61, 61, 181], "relaxation volume, Å³": 11.9, "strain energy of the fixed cell, eV": 0.06, "atoms around the guest (x y z from it, Å)": "B -1.20 0.69 0.00; B 1.20 -0.69 0.00; Hf -0.77 -1.33 -1.68; Hf 0.77 1.33 -1.68; Hf -0.77 -1.33 1.68; Hf 0.77 1.33 1.68; B -0.91 2.39 0.00; B -2.52 -0.41 0.00; B 0.91 -2.39 0.00; B 2.52 0.41 0.00; B -2.35 -2.24 0.00; B 0.76 3.16 0.00; B -0.76 -3.16 0.00; B 2.35 2.24 0.00; Hf -2.44 1.41 -1.78; Hf 2.44 -1.41 -1.78; Hf -2.44 1.41 1.78; Hf 2.44 -1.41 1.78"}}, "at the B vacancy": {"lone vacancy's formation energy, eV": {"r²SCAN": 2.89, "r²SCAN+rVV10": 2.96, "PBEsol": 3.05, "RPBE": 2.72}, "solution energy, with the making of the vacancy, eV": {"from diamond": {"static": {"r²SCAN": 2.07, "r²SCAN+rVV10": 2.06, "PBEsol": 1.92, "RPBE": 2.0}}, "from CH₄, leaving H₂": {"static": {"r²SCAN": 3.42, "r²SCAN+rVV10": 3.28, "PBEsol": 3.21, "RPBE": 3.45}, "with zero-point energies": {"r²SCAN": 2.85, "r²SCAN+rVV10": 2.71, "PBEsol": 2.66, "RPBE": 2.9}}}, "binding energy, eV": {"static": {"r²SCAN": 6.1, "r²SCAN+rVV10": 6.25, "PBEsol": 6.42, "RPBE": 5.73}, "with zero-point energies": {"r²SCAN": 6.15, "r²SCAN+rVV10": 6.3, "PBEsol": 6.47, "RPBE": 5.78}}, "agreement": "r²SCAN, r²SCAN+rVV10, PBEsol and RPBE put the static binding energy from 5.73 to 6.42 eV, a spread of 11% of r²SCAN's value.", "log₁₀ of the vacancies per host atom that would trap half of the guests": {"100 °C": {"r²SCAN": -83.1, "r²SCAN+rVV10": -85.2, "PBEsol": -87.5, "RPBE": -78.1}, "400 °C": {"r²SCAN": -46.2, "r²SCAN+rVV10": -47.3, "PBEsol": -48.6, "RPBE": -43.4}, "800 °C": {"r²SCAN": -29.1, "r²SCAN+rVV10": -29.8, "PBEsol": -30.6, "RPBE": -27.3}}, "in r²SCAN": {"form": "The guest is on a site of B, 0.0 Å from its centre.", "guest's nearest atoms' distances, Å": {"B": [1.77, 1.77, 1.77]}, "guest's Bader charge, e": -2.06, "guest's Bader volume, Å³": 11.5, "quanta of the guest's vibrations, meV": [59, 71, 71], "relaxation volume, Å³": -2.3, "strain energy of the fixed cell, eV": 0.0, "atoms around the guest (x y z from it, Å)": "B -1.53 -0.89 0.00; B 0.00 1.77 0.00; B 1.53 -0.89 0.00; Hf 1.56 0.90 1.75; Hf 0.00 -1.81 1.75; Hf -1.56 0.90 1.75; Hf 1.56 0.90 -1.75; Hf 0.00 -1.81 -1.75; Hf -1.56 0.90 -1.75; B -1.55 -2.70 0.00; B 1.57 2.70 0.00; B -3.12 0.01 0.00; B -1.57 2.70 0.00; B 3.12 0.01 0.00; B 1.55 -2.70 0.00; B 0.00 0.00 -3.48; B 0.00 0.00 3.48"}}, "at the Hf vacancy": {"lone vacancy's formation energy, eV": {"r²SCAN": 4.68, "r²SCAN+rVV10": 4.87, "PBEsol": 5.1, "RPBE": 4.36}, "solution energy, with the making of the vacancy, eV": {"from diamond": {"static": {"r²SCAN": 8.82, "r²SCAN+rVV10": 8.91, "PBEsol": 8.61, "RPBE": 8.29}}, "from CH₄, leaving H₂": {"static": {"r²SCAN": 10.16, "r²SCAN+rVV10": 10.13, "PBEsol": 9.9, "RPBE": 9.73}, "with zero-point energies": {"r²SCAN": 9.6, "r²SCAN+rVV10": 9.57, "PBEsol": 9.36, "RPBE": 9.19}}}, "binding energy, eV": {"static": {"r²SCAN": 1.14, "r²SCAN+rVV10": 1.31, "PBEsol": 1.79, "RPBE": 1.09}, "with zero-point energies": {"r²SCAN": 1.19, "r²SCAN+rVV10": 1.36, "PBEsol": 1.84, "RPBE": 1.14}}, "agreement": "r²SCAN, r²SCAN+rVV10, PBEsol and RPBE put the static binding energy from 1.09 to 1.79 eV, a spread of 61% of r²SCAN's value.", "log₁₀ of the vacancies per host atom that would trap half of the guests": {"100 °C": {"r²SCAN": -17.5, "r²SCAN+rVV10": -19.7, "PBEsol": -26.2, "RPBE": -16.8}, "400 °C": {"r²SCAN": -10.4, "r²SCAN+rVV10": -11.6, "PBEsol": -15.2, "RPBE": -10.0}, "800 °C": {"r²SCAN": -7.1, "r²SCAN+rVV10": -7.9, "PBEsol": -10.2, "RPBE": -6.9}}, "in r²SCAN": {"form": "The guest is on a site of B, 0.01 Å from its centre. Site with no atom of its own within 0.7 Å: Hf (2.5 Å from the guest). An atom of B (3.3 Å from the guest) lies off the sites, or shares one.", "guest's nearest atoms' distances, Å": {"B": [1.71, 1.74, 1.77]}, "guest's Bader charge, e": -2.07, "guest's Bader volume, Å³": 12.2, "quanta of the guest's vibrations, meV": [58, 72, 79], "relaxation volume, Å³": -5.0, "strain energy of the fixed cell, eV": 0.01, "atoms around the guest (x y z from it, Å)": "B 1.49 -0.85 0.01; B 0.02 1.74 0.01; B -1.53 -0.89 -0.02; Hf -1.53 0.89 1.73; Hf 0.00 -1.78 1.73; Hf 1.55 0.90 -1.77; Hf -1.56 0.90 -1.76; Hf -0.01 -1.81 -1.77; B 3.07 0.03 0.08; B 1.54 2.67 0.00; B 1.54 -2.69 -0.01; B -1.55 2.68 -0.02; B -3.11 0.00 -0.02; B -1.55 -2.71 -0.01; B 2.68 0.91 1.72; B 0.01 0.01 3.46; B 0.00 -0.01 -3.50"}}}, "run_times": ["a perfect crystal, relaxed in r²SCAN in VASP, 5 runs (2 to 12 atoms): 68 to 417 s each on 32 vCPUs (AMD EPYC, Intel Xeon).", "a perfect crystal, relaxed in PBEsol in VASP, 4 runs (2 to 12 atoms): 49 to 209 s each on 32 vCPUs (AMD EPYC, Intel Xeon).", "a perfect crystal, relaxed in RPBE in VASP, 4 runs (2 to 12 atoms): 35 to 324 s each on 32 vCPUs (AMD EPYC, Intel Xeon).", "a perfect crystal, relaxed in r²SCAN+rVV10 in VASP, 4 runs (2 to 12 atoms): 68 to 400 s each on 32 vCPUs (AMD EPYC, Intel Xeon).", "a reference gas, relaxed in r²SCAN in VASP, with its vibrations, 2 runs (2 to 5 atoms): 197 to 443 s each on 16 vCPUs (AMD EPYC).", "a reference gas, relaxed in PBEsol in VASP, with its vibrations, 2 runs (2 to 5 atoms): 195 to 223 s each on 16 vCPUs (AMD EPYC).", "a reference gas, relaxed in RPBE in VASP, with its vibrations, 2 runs (2 to 5 atoms): 90 to 269 s each on 16 vCPUs (AMD EPYC, Intel Xeon).", "a reference gas, relaxed in r²SCAN+rVV10 in VASP, with its vibrations, 2 runs (2 to 5 atoms): 550 to 2,214 s each on 16 vCPUs (AMD EPYC).", "single points in r²SCAN and r²SCAN+rVV10 in VASP, with Bader charges by critic2, and r²SCAN's levels on the fine mesh, 8 runs (191 to 193 atoms): 2,492 to 10,694 s each on 32 vCPUs (AMD EPYC, Intel Xeon).", "a PBEsol single point in VASP, on the coarse mesh, 8 runs (191 to 193 atoms): 970 to 2,250 s each on 16 vCPUs (AMD EPYC, Intel Xeon).", "a RPBE single point in VASP, on the coarse mesh, 8 runs (191 to 193 atoms): 1,730 to 2,489 s each on 16 vCPUs (AMD EPYC, Intel Xeon).", "a search for forms and paths with the learned potential PET-OMat-S 1.0, which only proposes structures (193 atoms): 1,165 s on 8 vCPUs (AMD EPYC).", "a search for forms and paths with the learned potential PET-MAD-S 1.6, which only proposes structures (193 atoms): 4,184 s on 8 vCPUs (Intel Xeon).", "the choice of the next runs, with any further paths from the learned potential PET-OMat-S 1.0, 9 runs: 1 to 232 s each on 4 vCPUs (AMD EPYC, Intel Xeon).", "a r²SCAN single point in VASP, to screen a proposed structure, 19 runs (192 to 193 atoms): 803 to 3,534 s each on 16 vCPUs (AMD EPYC, Intel Xeon).", "a r²SCAN relaxation in VASP, with the guest's force constants, 5 runs (192 to 193 atoms): 2,451 to 5,787 s each on 32 vCPUs (AMD EPYC).", "a r²SCAN search for a saddle in VASP, with the guest's force constants and a descent to its ends, 7 runs (193 atoms): 840 to 9,564 s each on 32 vCPUs (AMD EPYC, Intel Xeon).", "PBEsol single points in VASP, with and without spin, 4 runs (192 to 193 atoms): 2,053 to 3,693 s each on 16 vCPUs (AMD EPYC, Intel Xeon).", "a search for single sites' forms with the learned potential PET-MAD-S 1.6, which only proposes structures, 2 runs (191 atoms): 711 to 998 s each on 4 vCPUs (AMD EPYC, Intel Xeon).", "a search for single sites' forms with the learned potential PET-OMat-S 1.0, which only proposes structures, 2 runs (191 atoms): 763 to 863 s each on 4 vCPUs (AMD EPYC).", "a r²SCAN relaxation in VASP, 2 runs (191 atoms): 2,466 to 2,544 s each on 32 vCPUs (AMD EPYC).", "a search for the guest's forms at a vacancy with the learned potential PET-OMat-S 1.0, which only proposes structures, 4 runs (192 atoms): 207 to 322 s each on 8 vCPUs (AMD EPYC, Intel Xeon).", "a search for the guest's forms at a vacancy with the learned potential PET-MAD-S 1.6, which only proposes structures, 2 runs (192 atoms): 241 to 546 s each on 8 vCPUs (AMD EPYC, Intel Xeon)."]}